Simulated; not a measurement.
{"material": "F-43m HfPdSn(100) on Fm-3m MgSe(100)", "family": "junctions of semiconductors and insulators", "design": {"substrate": "MgSe", "film": "HfPdSn", "fit": 1}, "method": "One abrupt interface between two stoichiometric slabs in vacuum, at 0 K, with the film strained to the substrate. Indices are on the axes of each space group's standard setting. Each crystal was relaxed beforehand in r²SCAN+rVV10 in VASP. The learned potential PET-MAD ranked its faces and endings, and with D3 chose the arrangement, and but for magnetic metals and some other magnets set the film's thinning and inner displacements and each slab's far face, which DFT holds as they are. r²SCAN+rVV10 in our DFT code (PAW, 480 eV, dipole correction) relaxed up to 6 Å on each side of the interface, and the same atoms of each slab alone, for up to three pairs of endings. The values are those of the pair with the highest work of separation less the cost of its two cuts, which is the potential's less what the bare slabs gain in DFT. Band edges are those of the unstrained bulk crystals in HSE06, plus any spin–orbit shift from r²SCAN in VASP, lined up by the atoms' potentials in each slab's middle, and followed to the interface along any field there.", "check_against_measurements": {"summary": "The valence offsets were compared with published measurements on 103 pairs, whatever face was measured, and the conduction offsets on 40, many of them derived from measured gaps. They were 0.91 and 0.93 eV off (root mean square). Half of the valence offsets were within 0.38 eV, but 19 missed by over 1 eV, and the worst by 3.9 eV. Sorted afterwards, those with a face that is said to be made neutral by a partly filled plane, or with a warning of a field, did no better than predicting no change, and those with a gap of over 6 eV were about 1.2 eV off. The work and the dipole are unchecked. About a fifth of the library was added after this comparison: most of its magnets, ordered alloys and semimetals, every crystal of over 24 atoms, and those with Pr, Nd or a noble gas.", "properties": {"valence offset": {"bar": "missed, with a mean error in a change of 0.92 eV, against a bar of 0.35 and 1.76 for predicting no change", "least_change_taken_as_resolved": "0.95 eV"}, "conduction offset": {"bar": "missed, with a mean error in a change of 0.70 eV, against a bar of 0.35 and 1.42 for predicting no change", "least_change_taken_as_resolved": "0.95 eV"}}}, "known_limit": "Our DFT code often warns that a k-mesh, which is shifted off Γ, lacks the crystal's symmetry. For 107 bulk crystals with that warning, the HSE06 gaps were within 0.1 eV of VASP's. Its effect on the slabs is untested.", "warnings": ["Nothing tests how far the two crystals would react in time, or whether this interface could be grown. Other faces, endings or oxygen contents can give very different values."], "caution": "Some of these results are doubtful; see the notes after them.", "substrate": {"formula": "MgSe", "space_group": "Fm-3m", "lattice_lengths_A": [5.451, 5.451, 5.451], "face": "(100)", "cells_in_the_ending": 1, "outer_planes_before_relaxing": "MgSe, MgSe at 2.7 Å", "on_the_relaxed_bare_face": "each element's outermost atom lies at a depth of 0.0 Å for Se and 0.2 Å for Mg", "hse06_gap_eV": 2.54, "r2scan_rvv10_gap_without_spin_orbit_coupling_eV": 2.47, "spin_orbit_coupling_included": true, "bare_ionisation_energy_eV": 5.5, "bare_electron_affinity_eV": 2.96}, "film": {"formula": "HfPdSn", "space_group": "F-43m", "lattice_lengths_A": [6.301, 6.301, 6.301], "face": "(100)", "cells_in_the_ending": 2, "outer_planes_before_relaxing": "Pd, Hf₂Sn₂ at 1.6 Å", "on_the_relaxed_bare_face": "each element's outermost atom lies at a depth of 0.0 Å for Pd, 1.3 Å for Sn and 1.5 Å for Hf", "note": "The lattice lengths are the unstrained crystal's, and the bare levels the strained film's.", "hse06_gap_eV": 0.58, "r2scan_rvv10_gap_without_spin_orbit_coupling_eV": 0.48, "spin_orbit_coupling_included": true, "bare_ionisation_energy_eV": 4.27, "bare_electron_affinity_eV": 3.69}, "fit": "4 cells of HfPdSn(100) on 5 of MgSe(100), with [01-1] along [01-3], in 74.3 Å² and 154 atoms; the film is strained by −3.3% and −3.3% in the plane and +3.6% along its normal", "values": {"valence_offset_eV": 1.62, "conduction_offset_eV": -0.33, "work_of_separation_J_per_m2": 1.03, "shortest_distance_across_A": 2.61, "interface_dipole_eV": 0.39, "alignment": "straddling (type I), with the lower conduction edge in HfPdSn and the higher valence edge in HfPdSn"}, "standard_errors": {}, "definitions": {"valence_offset_eV": "The film's valence edge less the substrate's.", "conduction_offset_eV": "The film's conduction edge less the substrate's.", "work_of_separation_J_per_m2": "The energy to part the interface into two relaxed slabs, with the film still strained.", "shortest_distance_across_A": "The shortest distance between an atom of the substrate and one of the film.", "interface_dipole_eV": "How far joining raises the film's levels against the substrate's, from where a common vacuum level puts them."}, "search": ["the learned potential PET-MAD, with D3's dispersion, relaxed 32 placings, and has a work of separation of 1.18 J/m² for this one", "MgSe ends, before relaxing and in one cell of its face, in MgSe, MgSe at 2.7 Å", "HfPdSn(100) is made neutral by a partly filled outer plane, and ends, before relaxing and in 2 cells of its face, in Pd, Hf₂Sn₂ at 1.6 Å"], "other_endings": [], "bonding": "shortest distance across 2.61 Å (Pd–Se, the film's atom first); contacts within 1.17 times their covalent radii and 0.7 Å of both atoms' shortest: Pd–Se 5.4 per nm² at 2.61–2.65 Å, Pd–Mg 5.4 per nm² at 2.69–2.71 Å, Hf–Se 2.7 per nm² at 3.23–3.29 Å", "structure": {"cell_A": [[3.854, 7.709, 0.0], [-7.709, 3.854, 0.0], [0.0, 0.0, 56.0]], "symbols": "Mg Se Mg Se Mg Se Mg Se Mg Se Mg Se Mg Se Mg Se Mg Se Mg Se Mg Se Mg Se Mg Se Mg Se Mg Se Mg Se Mg Se Mg Se Mg Se Mg Se Mg Se Mg Se Mg Se Mg Se Mg Se Mg Se Mg Se Mg Se Mg Se Mg Se Mg Se Mg Se Mg Se Mg Se Mg Se Pd Hf Sn Hf Sn Pd Pd Hf Sn Hf Sn Pd Pd Hf Sn Hf Sn Pd Pd Hf Sn Hf Sn Pd Pd Hf Sn Hf Sn Pd Pd Hf Sn Hf Sn Pd Pd Hf Sn Hf Sn Pd Pd Hf Sn Hf Sn Pd Pd Hf Sn Hf Sn Pd Pd Hf Sn Hf Sn Pd Pd Hf Sn Hf Sn Pd Pd Hf Sn Hf Sn Pd Pd Hf Sn Hf Sn Pd Pd Hf Sn Hf Sn Pd", "substrate_atoms": 70, "positions_from_the_learned_potential_A": [[-3.85, 7.71, 7.83], [-1.92, 5.77, 7.62], [-1.93, 5.78, 10.35], [-3.86, 7.71, 10.46], [-3.85, 7.71, 13.15], [-1.93, 5.78, 13.15], [-1.93, 5.78, 15.87], [-3.85, 7.71, 15.87], [-3.85, 7.71, 18.6], [-1.93, 5.78, 18.6], [-1.92, 5.74, 21.22], [-3.82, 7.68, 21.39], [-3.91, 3.79, 24.03], [-1.79, 5.64, 24.43], [-3.85, 11.56, 7.83], [-1.92, 9.63, 7.62], [-1.93, 9.64, 10.35], [3.85, 7.71, 10.46], [-3.85, 11.56, 13.15], [-1.93, 9.64, 13.15], [-1.93, 9.64, 15.87], [-3.85, 11.56, 15.87], [-3.85, 11.56, 18.6], [-1.93, 9.64, 18.6], [-1.92, 9.64, 21.32], [-7.68, 3.87, 21.32], [-3.86, 7.88, 24.02], [-1.92, 9.64, 24.12], [0.01, 3.85, 7.83], [-5.78, 5.77, 7.62], [-5.78, 5.78, 10.35], [-0.0, 3.85, 10.46], [0.0, 3.85, 13.15], [-5.78, 5.78, 13.15], [-5.78, 5.78, 15.87], [0.0, 3.85, 15.87], [0.0, 3.85, 18.6], [-5.78, 5.78, 18.6], [-5.77, 5.83, 21.27], [-0.01, 3.87, 21.4], [-7.65, 3.88, 23.93], [-5.88, 5.85, 24.12], [0.01, 7.71, 7.83], [1.93, 5.77, 7.62], [1.93, 5.78, 10.35], [-0.0, 7.71, 10.46], [0.0, 7.71, 13.15], [1.93, 5.78, 13.15], [1.93, 5.78, 15.87], [0.0, 7.71, 15.87], [0.0, 7.71, 18.6], [1.93, 5.78, 18.6], [1.93, 5.79, 21.28], [-0.05, 7.68, 21.33], [-0.02, 3.79, 24.18], [1.94, 5.8, 23.99], [-3.85, 3.85, 7.83], [-1.92, 1.92, 7.62], [-1.93, 1.93, 10.35], [-3.86, 3.85, 10.46], [-3.85, 3.85, 13.15], [-1.93, 1.93, 13.15], [-1.93, 1.93, 15.87], [-3.85, 3.85, 15.87], [-3.85, 3.85, 18.6], [-1.93, 1.93, 18.6], [-1.93, 1.92, 21.27], [-3.85, 3.89, 21.39], [-0.09, 7.67, 23.94], [-2.01, 1.94, 23.96], [-0.99, 6.85, 48.38], [-0.04, 8.75, 46.86], [-1.14, 2.1, 47.08], [-1.94, 4.94, 46.86], [-4.69, 3.88, 47.08], [-0.03, 3.96, 45.29], [-3.88, 5.88, 45.29], [-4.84, 3.96, 43.68], [-1.95, 4.92, 43.67], [-2.92, 7.81, 43.68], [-5.81, 6.85, 43.67], [-0.99, 6.85, 42.05], [-2.92, 2.99, 42.05], [-0.02, 8.77, 40.42], [-2.92, 7.81, 40.42], [-1.95, 4.92, 40.42], [-4.84, 3.96, 40.42], [-0.02, 3.96, 38.79], [-3.88, 5.88, 38.79], [-4.84, 3.96, 37.16], [-1.95, 4.92, 37.16], [-0.99, 2.03, 37.16], [-0.02, 8.77, 37.16], [-0.99, 6.85, 35.52], [-2.92, 2.99, 35.52], [-0.02, 8.77, 33.89], [-2.92, 7.81, 33.89], [-1.95, 4.92, 33.89], [0.94, 5.88, 33.89], [-0.02, 3.96, 32.26], [-3.88, 5.88, 32.26], [0.92, 5.89, 30.65], [-1.95, 4.92, 30.62], [-2.92, 7.81, 30.64], [-5.81, 6.85, 30.64], [-1.0, 6.84, 29.0], [-2.88, 2.99, 28.99], [-5.93, 6.89, 27.37], [-0.97, 2.03, 27.33], [-1.82, 4.9, 27.26], [-4.82, 3.94, 27.39], [-3.96, 5.91, 25.83], [-6.78, 4.92, 48.38], [-5.82, 6.82, 46.86], [-3.07, 7.89, 47.08], [-3.87, 10.72, 46.86], [1.09, 5.81, 47.08], [-1.95, 9.74, 45.29], [1.9, 7.81, 45.29], [0.94, 5.88, 43.68], [-3.88, 10.7, 43.67], [-0.99, 2.03, 43.68], [-0.03, 8.77, 43.67], [-6.77, 4.92, 42.05], [-4.84, 8.77, 42.05], [-5.81, 6.85, 40.42], [-0.99, 2.03, 40.42], [-3.88, 10.7, 40.42], [0.94, 5.88, 40.42], [-1.95, 9.74, 38.79], [1.9, 7.81, 38.79], [0.94, 5.88, 37.16], [-3.88, 10.7, 37.16], [-2.92, 7.81, 37.16], [-5.81, 6.85, 37.16], [-6.77, 4.92, 35.52], [-4.84, 8.77, 35.52], [-5.81, 6.85, 33.89], [-0.99, 2.03, 33.89], [-3.88, 10.7, 33.89], [-4.84, 3.96, 33.89], [-1.95, 9.74, 32.26], [1.9, 7.81, 32.26], [-4.82, 3.95, 30.63], [-3.88, 10.7, 30.64], [-0.98, 2.03, 30.64], [-0.03, 8.78, 30.61], [-6.77, 4.92, 29.02], [-4.87, 8.77, 29.03], [-0.18, 8.85, 27.38], [-2.95, 7.82, 27.38], [-3.72, 10.62, 27.43], [0.94, 5.89, 27.39], [1.94, 7.77, 25.79]], "relaxed_positions_A": [[-3.85, 7.71, 7.83], [-1.92, 5.77, 7.62], [-1.93, 5.78, 10.35], [-3.86, 7.71, 10.46], [-3.85, 7.71, 13.15], [-1.93, 5.78, 13.15], [-1.93, 5.78, 15.87], [-3.85, 7.71, 15.87], [-3.85, 7.71, 18.6], [-1.93, 5.78, 18.6], [-1.93, 5.75, 21.34], [-3.83, 7.69, 21.34], [-3.9, 3.77, 24.06], [-1.84, 5.7, 24.19], [-3.85, 11.56, 7.83], [-1.92, 9.63, 7.62], [-1.93, 9.64, 10.35], [3.85, 7.71, 10.46], [-3.85, 11.56, 13.15], [-1.93, 9.64, 13.15], [-1.93, 9.64, 15.87], [-3.85, 11.56, 15.87], [-3.85, 11.56, 18.6], [-1.93, 9.64, 18.6], [-1.93, 9.65, 21.35], [-7.69, 3.89, 21.31], [-3.83, 7.86, 24.05], [-1.93, 9.66, 24.03], [0.01, 3.85, 7.83], [-5.78, 5.77, 7.62], [-5.78, 5.78, 10.35], [-0.0, 3.85, 10.46], [0.0, 3.85, 13.15], [-5.78, 5.78, 13.15], [-5.78, 5.78, 15.87], [0.0, 3.85, 15.87], [0.0, 3.85, 18.6], [-5.78, 5.78, 18.6], [-5.79, 5.84, 21.34], [-0.0, 3.87, 21.34], [-7.62, 3.91, 23.99], [-5.89, 5.9, 24.16], [0.01, 7.71, 7.83], [1.93, 5.77, 7.62], [1.93, 5.78, 10.35], [-0.0, 7.71, 10.46], [0.0, 7.71, 13.15], [1.93, 5.78, 13.15], [1.93, 5.78, 15.87], [0.0, 7.71, 15.87], [0.0, 7.71, 18.6], [1.93, 5.78, 18.6], [1.94, 5.8, 21.33], [-0.03, 7.69, 21.31], [-0.01, 3.87, 24.18], [1.98, 5.77, 23.98], [-3.85, 3.85, 7.83], [-1.92, 1.92, 7.62], [-1.93, 1.93, 10.35], [-3.86, 3.85, 10.46], [-3.85, 3.85, 13.15], [-1.93, 1.93, 13.15], [-1.93, 1.93, 15.87], [-3.85, 3.85, 15.87], [-3.85, 3.85, 18.6], [-1.93, 1.93, 18.6], [-1.95, 1.93, 21.33], [-3.88, 3.9, 21.34], [-0.11, 7.69, 23.99], [-2.0, 1.98, 23.97], [-0.98, 6.8, 48.37], [-0.03, 8.7, 46.85], [-1.13, 2.06, 47.07], [-1.93, 4.89, 46.85], [-4.68, 3.83, 47.07], [-0.02, 3.91, 45.28], [-3.87, 5.84, 45.28], [-4.83, 3.91, 43.67], [-1.94, 4.88, 43.66], [-2.91, 7.77, 43.67], [-5.8, 6.8, 43.66], [-0.98, 6.8, 42.04], [-2.9, 2.95, 42.04], [-0.01, 8.73, 40.41], [-2.9, 7.76, 40.41], [-1.94, 4.87, 40.41], [-4.83, 3.91, 40.41], [-0.01, 3.91, 38.78], [-3.87, 5.84, 38.78], [-4.83, 3.91, 37.15], [-1.94, 4.87, 37.15], [-0.98, 1.98, 37.15], [-0.01, 8.73, 37.15], [-0.98, 6.8, 35.51], [-2.9, 2.95, 35.51], [-0.01, 8.73, 33.88], [-2.9, 7.76, 33.88], [-1.94, 4.87, 33.88], [0.95, 5.84, 33.88], [-0.01, 3.91, 32.25], [-3.87, 5.84, 32.25], [0.94, 5.85, 30.62], [-1.94, 4.87, 30.61], [-2.92, 7.76, 30.62], [-5.8, 6.8, 30.62], [-0.99, 6.8, 28.99], [-2.86, 2.95, 28.98], [-5.88, 6.83, 27.32], [-0.93, 1.98, 27.31], [-1.86, 4.84, 27.3], [-4.83, 3.85, 27.34], [-3.88, 5.83, 25.82], [-6.76, 4.87, 48.37], [-5.81, 6.78, 46.85], [-3.06, 7.84, 47.07], [-3.86, 10.67, 46.85], [1.1, 5.76, 47.07], [-1.94, 9.69, 45.28], [1.91, 7.76, 45.28], [0.95, 5.84, 43.67], [-3.87, 10.66, 43.66], [-0.98, 1.98, 43.67], [-0.01, 8.73, 43.66], [-6.76, 4.87, 42.04], [-4.83, 8.73, 42.04], [-5.8, 6.8, 40.41], [-0.98, 1.98, 40.41], [-3.87, 10.65, 40.41], [0.95, 5.84, 40.41], [-1.94, 9.69, 38.78], [1.91, 7.76, 38.78], [0.95, 5.84, 37.15], [-3.87, 10.65, 37.15], [-2.9, 7.76, 37.15], [-5.8, 6.8, 37.15], [-6.76, 4.87, 35.51], [-4.83, 8.73, 35.51], [-5.8, 6.8, 33.88], [-0.98, 1.98, 33.88], [-3.87, 10.65, 33.88], [-4.83, 3.91, 33.88], [-1.94, 9.69, 32.25], [1.91, 7.76, 32.25], [-4.81, 3.91, 30.62], [-3.87, 10.65, 30.61], [-0.97, 1.97, 30.62], [-0.01, 8.73, 30.61], [-6.74, 4.87, 29.0], [-4.87, 8.72, 28.99], [-0.12, 8.77, 27.37], [-2.91, 7.81, 27.34], [-3.77, 10.6, 27.39], [0.91, 5.83, 27.32], [1.92, 7.75, 25.76]], "largest_force_eV_per_A": 0.066}, "notes_on_the_results": {"warnings": ["Alone, the slab of HfPdSn has states deep in its gap, as a face that isn't fully reconstructed does. Its bare levels, the dipole and the work may therefore be far from a real surface's, and so may the line-up where the crystals hardly bond."]}, "run_times": ["structure search with the learned potential PET-MAD and D3 (154 atoms): 200 s on 16 vCPUs (AMD EPYC).", "r²SCAN+rVV10 potentials and edges of a bulk crystal in our DFT code, 2 runs (2 to 3 atoms): 5 to 12 s each on 16 vCPUs (AMD EPYC, Intel Xeon).", "HSE06 band edges of a bulk crystal in our DFT code, 2 runs (2 to 3 atoms): 6 to 8 s each on 16 vCPUs (AMD EPYC).", "r²SCAN+rVV10 relaxation of a slab in our DFT code, 3 runs (70 to 154 atoms): 59 to 775 s each on 16 vCPUs (AMD EPYC, Intel Xeon).", "r²SCAN+rVV10 single point of a slab in our DFT code, 3 runs (70 to 154 atoms): 81 to 616 s each on 16 vCPUs (AMD EPYC, Intel Xeon)."]}